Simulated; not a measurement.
{"material": "Fddd TiSi₂(001) on P6₃mc CdS(0001)A", "family": "metals on semiconductors and insulators", "design": {"substrate": "CdS", "film": "TiSi2", "fit": 1}, "method": "One abrupt interface between two stoichiometric slabs in vacuum, at 0 K, with the film strained to the substrate. Indices are on the axes of each space group's standard setting. Each crystal was relaxed beforehand in r²SCAN+rVV10 in VASP. The learned potential PET-MAD ranked its faces and endings, and with D3 chose the arrangement, and but for magnetic metals and some other magnets set the film's thinning and inner displacements and each slab's far face, which DFT holds as they are. r²SCAN+rVV10 in our DFT code (PAW, 480 eV, dipole correction) relaxed up to 6 Å on each side of the interface, and the same atoms of each slab alone, for up to three pairs of endings. The values are those of the pair with the highest work of separation less the cost of its two cuts, which is the potential's less what the bare slabs gain in DFT. Band edges are those of the unstrained bulk crystals in HSE06, plus any spin–orbit shift from r²SCAN in VASP, lined up by the atoms' potentials in each slab's middle, and followed to the interface along any field there.", "check_against_measurements": {"summary": "The barriers were compared with published measurements on 249 pairs, whatever face was measured and with a pair's two barriers related by its measured gap, and were 0.45 eV off for electrons and 0.53 for holes (root mean square), with the largest misses on wide gaps. Their differences between two substrates under one metal beat predicting none, though for electrons only narrowly without the gaps of over 5 eV, but those between two metals on one substrate didn't: they were 0.44 eV off against 0.38, though 70% of those measured at 0.2 eV or more had the right sign. The works were compared with those of 62 pairs, mostly from liquid drops on ceramics or glass and then raised by 28% (the median by which the solid metals' calculated surface energies exceed their liquids' measured surface tensions), and were 0.76 J/m² too high on average, most of all on nitrides, SiC and diamond, and their differences were worse than predicting none (1.04 against 0.54 J/m²). The dipole is unchecked. Where two metals' barriers were calculated to differ by 0.65 eV or more, the measured difference was typically a third of that, so a ranking of metals is the calculation's, and may not hold in real contacts. The 25 electron barriers that were calculated at 0.6 eV or less, with 1.5 eV or more for holes, were 0.5 eV too low on average. About a fifth of the library was added after this comparison: most of its magnets, ordered alloys and semimetals, every crystal of over 24 atoms, and those with Pr, Nd or a noble gas. Eleven electron barriers with those metals, seven of them Cr's, were then 0.77 eV off, or 0.43 without Cr on BN, which was 2.2 eV too low. Three more were stopped unfinished.", "properties": {"electron barrier": {"bar": "missed, with an error in a change of substrate of 0.63 eV, against a bar of 0.40 and 1.31 for predicting no change", "least_change_taken_as_resolved": "0.65 eV"}, "hole barrier": {"bar": "missed, with an error in a change of substrate of 0.80 eV, against a bar of 0.40 and 1.71 for predicting no change", "least_change_taken_as_resolved": "0.8 eV"}}, "failed": {"a barrier's change between two metals on one substrate": "an error of 0.44 eV, against a bar of 0.40 and 0.38 for predicting no change", "work of separation": "an error in a change of 1.04 J/m², against a bar of 0.45 and 0.54 for predicting no change"}}, "known_limit": "Against measurements of liquid metals on crystals with a gap, this method's works of separation did worse than predicting no change. They are those of ideal, clean faces, and can be many times the measured ones, above all on diamond, SiC and nitrides.", "warnings": ["Nothing tests how far the two crystals would react in time, or whether this interface could be grown. Other faces, endings or oxygen contents can give very different values."], "caution": "Some of these results are doubtful; see the notes after them.", "substrate": {"formula": "CdS", "space_group": "P6_3mc", "lattice_lengths_A": [4.149, 4.149, 6.761], "face": "(0001)A", "cells_in_the_ending": 4, "outer_planes_before_relaxing": "S, Cd₄ at 2.5 Å", "on_the_relaxed_bare_face": "each element's outermost atom lies at a depth of 0.0 Å for S and 1.5 Å for Cd", "hse06_gap_eV": 2.19, "r2scan_rvv10_gap_without_spin_orbit_coupling_eV": 1.59, "spin_orbit_coupling_included": true, "bare_ionisation_energy_eV": 6.66, "bare_electron_affinity_eV": 4.47}, "film": {"formula": "TiSi2", "space_group": "Fddd", "lattice_lengths_A": [4.777, 8.226, 8.508], "face": "(001)", "cells_in_the_ending": 1, "outer_planes_before_relaxing": "TiSi₂, TiSi₂ at 2.1 Å", "on_the_relaxed_bare_face": "each element's outermost atom lies at a depth of 0.0 Å for Ti and 0.0 Å for Si", "note": "The lattice lengths are the unstrained crystal's, and the bare levels the strained film's.", "bare_work_function_eV": 3.58}, "fit": "3 cells of TiSi₂(001) on 4 of CdS(0001)A, with [310] along [11-20], in 59.6 Å² and 110 atoms; the film is strained by +0.9% and +0.3% in the plane and +0.2% along its normal", "values": {"electron_barrier_eV": 0.25, "hole_barrier_eV": 1.94, "work_of_separation_J_per_m2": 1.34, "shortest_distance_across_A": 2.2, "interface_dipole_eV": -1.13}, "standard_errors": {"electron_barrier_eV": 0.2, "hole_barrier_eV": 0.2, "interface_dipole_eV": 0.2}, "definitions": {"electron_barrier_eV": "The substrate's conduction edge less the Fermi level.", "hole_barrier_eV": "The Fermi level less the substrate's valence edge.", "work_of_separation_J_per_m2": "The energy to part the interface into two relaxed slabs, with the film still strained.", "shortest_distance_across_A": "The shortest distance between an atom of the substrate and one of the film.", "interface_dipole_eV": "How far joining raises the film's levels against the substrate's, from where a common vacuum level puts them.", "standard_errors": "Rough allowances for tied endings, a field in a slab, charge in r²SCAN's bands or a semimetal's gap on the k-mesh. They aren't statistical, and leave out the method's own error."}, "search": ["the learned potential PET-MAD, with D3's dispersion, relaxed 32 placings of 2 pairs of endings, and has a work of separation of 1.54 J/m² for this one", "CdS(0001)A is made neutral by a partly filled outer plane, and ends, before relaxing and in 4 cells of its face, in S, Cd₄ at 2.5 Å", "TiSi₂ ends, before relaxing and in one cell of its face, in TiSi₂, TiSi₂ at 2.1 Å"], "other_endings": ["in the same DFT with CdS ending in Cd₃, S₄ at 0.8 Å, which ranks 0.30 J/m² behind: electron barrier 0.08 eV, hole barrier 2.11 eV, dipole −0.39 eV and work of separation 1.01 J/m², with a bare ionisation energy of 6.08 eV for CdS and Ti–S nearest across (its joined cell's furthest atom, of Cd, moved 1.02 Å; less sure, for charge in r²SCAN's own bands and a slab that may have changed form)"], "bonding": "shortest distance across 2.20 Å (Si–S, the film's atom first); contacts within 1.17 times their covalent radii and 0.7 Å of both atoms' shortest: Si–S 3.4 per nm² at 2.20–2.22 Å, Si–Cd 5.0 per nm² at 2.68–2.83 Å, Ti–S 3.4 per nm² at 2.69–2.71 Å, Ti–Cd 3.4 per nm² at 3.03–3.14 Å", "structure": {"cell_A": [[8.298, 0.0, 0.0], [-4.149, 7.187, 0.0], [0.0, 0.0, 48.0]], "symbols": "S S S Cd Cd Cd Cd S S S S Cd Cd Cd Cd S S S S Cd Cd Cd Cd S S S S Cd Cd Cd Cd S S S S Cd Cd Cd Cd S S S S Cd Cd Cd Cd S S S S Cd Cd Cd Cd S Ti Si Si Ti Si Si Ti Si Si Ti Si Si Ti Si Si Ti Si Si Ti Si Si Ti Si Si Ti Si Si Ti Si Si Ti Si Si Ti Si Si Ti Si Si Ti Si Si Ti Si Si Ti Si Si Ti Si Si Ti Si Si", "substrate_atoms": 56, "positions_from_the_learned_potential_A": [[4.18, 4.82, 6.73], [2.06, 1.14, 6.73], [-0.06, 4.82, 6.73], [2.06, 5.55, 7.71], [3.75, 2.62, 7.71], [-2.09, 5.99, 7.69], [0.37, 2.62, 7.71], [2.07, 6.0, 10.2], [4.15, 2.4, 10.2], [-2.08, 5.99, 10.25], [-0.01, 2.4, 10.2], [6.21, 1.2, 11.03], [4.15, 4.8, 11.03], [2.07, 1.19, 11.03], [-0.02, 4.8, 11.03], [6.22, 1.2, 13.58], [4.15, 4.79, 13.58], [2.07, 1.2, 13.58], [-0.0, 4.79, 13.58], [2.07, 5.99, 14.42], [4.15, 2.4, 14.42], [-2.07, 5.99, 14.42], [-0.0, 2.4, 14.42], [2.07, 5.99, 16.96], [4.15, 2.4, 16.96], [-2.07, 5.99, 16.96], [-0.0, 2.4, 16.96], [6.22, 1.2, 17.8], [4.15, 4.79, 17.8], [2.07, 1.2, 17.8], [-0.0, 4.79, 17.8], [6.22, 1.2, 20.34], [4.15, 4.79, 20.34], [2.07, 1.2, 20.34], [-0.0, 4.79, 20.34], [2.07, 5.99, 21.18], [4.15, 2.4, 21.18], [-2.07, 5.99, 21.18], [-0.0, 2.4, 21.18], [2.07, 5.99, 23.72], [4.15, 2.4, 23.72], [-2.07, 5.99, 23.72], [-0.0, 2.4, 23.72], [6.19, 1.18, 24.43], [4.15, 4.79, 24.57], [2.11, 1.18, 24.56], [0.0, 4.84, 24.54], [5.96, 1.12, 26.93], [4.28, 4.72, 27.14], [1.95, 1.12, 27.14], [0.2, 4.91, 27.08], [2.39, 6.11, 28.16], [3.95, 2.39, 28.12], [-1.94, 5.88, 28.09], [-0.2, 2.43, 27.02], [-1.11, 2.66, 29.54], [3.06, 2.6, 41.27], [5.88, 2.49, 41.25], [4.39, 0.32, 41.26], [5.14, 3.8, 39.19], [6.54, 1.42, 39.15], [3.73, 1.39, 39.15], [5.13, 1.4, 37.05], [-0.41, 6.16, 37.05], [-1.77, 3.84, 37.06], [3.06, 0.21, 34.95], [4.46, 2.63, 34.96], [5.81, 0.17, 34.95], [3.07, 2.59, 32.85], [5.82, 2.67, 32.87], [4.46, 0.22, 32.86], [0.96, 6.2, 30.75], [6.11, 1.3, 30.92], [3.69, 1.37, 30.65], [-1.09, 5.0, 41.27], [1.73, 4.89, 41.25], [0.24, 2.71, 41.26], [0.99, 6.2, 39.19], [2.39, 3.82, 39.15], [-0.42, 3.79, 39.15], [0.99, 3.8, 37.05], [-0.41, 1.37, 37.05], [2.38, 6.23, 37.06], [-1.09, 2.6, 34.97], [0.31, 5.03, 34.94], [1.67, 2.58, 34.96], [-1.1, 5.02, 32.84], [1.7, 4.98, 32.85], [0.3, 2.53, 32.89], [0.99, 1.4, 30.7], [2.48, 3.85, 30.68], [0.08, 3.87, 30.94], [7.21, 0.2, 41.27], [1.73, 0.1, 41.25], [4.39, 5.11, 41.26], [0.99, 1.41, 39.19], [-1.76, 6.21, 39.15], [3.73, 6.19, 39.15], [-3.16, 6.2, 37.05], [3.74, 3.76, 37.05], [2.38, 1.44, 37.06], [3.06, 5.0, 34.96], [0.31, 0.25, 34.96], [-2.49, 4.96, 34.95], [7.21, 0.2, 32.85], [1.63, 0.16, 32.82], [4.47, 5.06, 32.82], [5.13, 3.81, 30.68], [-1.77, 6.27, 30.7], [3.69, 6.17, 30.68]], "relaxed_positions_A": [[4.18, 4.82, 6.73], [2.06, 1.14, 6.73], [-0.06, 4.82, 6.73], [2.06, 5.55, 7.71], [3.75, 2.62, 7.71], [-2.09, 5.99, 7.69], [0.37, 2.62, 7.71], [2.07, 6.0, 10.2], [4.15, 2.4, 10.2], [-2.08, 5.99, 10.25], [-0.01, 2.4, 10.2], [6.21, 1.2, 11.03], [4.15, 4.8, 11.03], [2.07, 1.19, 11.03], [-0.02, 4.8, 11.03], [6.22, 1.2, 13.58], [4.15, 4.79, 13.58], [2.07, 1.2, 13.58], [0.0, 4.79, 13.58], [2.07, 5.99, 14.42], [4.15, 2.4, 14.42], [-2.07, 5.99, 14.42], [0.0, 2.4, 14.42], [2.07, 5.99, 16.96], [4.15, 2.4, 16.96], [-2.07, 5.99, 16.96], [0.0, 2.4, 16.96], [6.22, 1.2, 17.8], [4.15, 4.79, 17.8], [2.07, 1.2, 17.8], [0.0, 4.79, 17.8], [6.22, 1.2, 20.34], [4.15, 4.79, 20.34], [2.07, 1.2, 20.34], [0.0, 4.79, 20.34], [2.07, 5.99, 21.18], [4.15, 2.4, 21.18], [-2.07, 5.99, 21.18], [0.0, 2.4, 21.18], [2.07, 5.99, 23.72], [4.15, 2.4, 23.72], [-2.07, 5.99, 23.72], [0.0, 2.4, 23.72], [6.19, 1.17, 24.43], [4.15, 4.79, 24.61], [2.11, 1.18, 24.57], [0.0, 4.85, 24.56], [5.95, 1.2, 26.92], [4.28, 4.79, 27.14], [1.98, 1.11, 27.12], [0.26, 4.9, 27.08], [2.41, 6.23, 28.18], [3.91, 2.47, 28.18], [-1.88, 5.87, 28.09], [-0.16, 2.42, 27.03], [-1.08, 2.6, 29.55], [3.05, 2.58, 41.38], [5.87, 2.48, 41.36], [4.38, 0.3, 41.36], [5.13, 3.79, 39.29], [6.53, 1.4, 39.26], [3.72, 1.38, 39.26], [5.13, 1.39, 37.15], [-0.42, 6.14, 37.16], [-1.78, 3.82, 37.16], [3.05, 0.19, 35.04], [4.46, 2.62, 35.04], [5.79, 0.15, 35.04], [3.06, 2.59, 32.91], [5.84, 2.62, 32.92], [4.43, 0.24, 32.93], [0.94, 6.18, 30.82], [6.15, 1.25, 30.94], [3.7, 1.4, 30.69], [-1.1, 4.98, 41.38], [1.72, 4.87, 41.36], [0.23, 2.7, 41.36], [0.98, 6.18, 39.29], [2.38, 3.8, 39.26], [-0.43, 3.77, 39.26], [0.98, 3.78, 37.15], [-0.42, 1.35, 37.16], [2.37, 6.22, 37.16], [-1.1, 2.59, 35.07], [0.3, 5.02, 35.04], [1.67, 2.56, 35.05], [-1.1, 5.0, 32.9], [1.68, 4.96, 32.94], [0.29, 2.53, 32.97], [0.96, 1.39, 30.8], [2.47, 3.91, 30.79], [0.01, 3.82, 31.02], [7.2, 0.19, 41.38], [1.72, 0.08, 41.36], [4.38, 5.09, 41.36], [0.98, 1.39, 39.29], [-1.77, 6.19, 39.26], [3.72, 6.17, 39.26], [-3.17, 6.18, 37.15], [3.73, 3.75, 37.16], [2.37, 1.43, 37.16], [3.06, 4.98, 35.06], [0.3, 0.23, 35.05], [-2.51, 4.94, 35.03], [7.21, 0.2, 32.93], [1.64, 0.16, 32.91], [4.45, 5.04, 32.9], [5.1, 3.8, 30.76], [-1.79, 6.29, 30.73], [3.66, 6.16, 30.71]], "largest_force_eV_per_A": 0.041}, "notes_on_the_results": {"warnings": ["Alone, the slab of CdS carries a field, by which its bare levels were moved 0.17 eV.", "CdS's bare levels, and so the dipole, are those of its partly filled plane, and may be far from a real surface's. So may the line-up, where the crystals hardly bond.", "The Fermi level has reached r²SCAN's own conduction band, whose carriers hold it back, so the barriers are less sure. The edges are read just behind the relaxed atoms.", "The joined cell has rearranged, moving an atom of S in CdS by 1.4 Å, and another search could end elsewhere.", "Alone, the slab of CdS has rearranged, moving an atom of S by 2.5 Å. Its bare levels are that slab's, and the work is measured against it."]}, "run_times": ["structure search with the learned potential PET-MAD and D3 (110 atoms): 336 s on 16 vCPUs (AMD EPYC).", "r²SCAN+rVV10 potentials and edges of a bulk crystal in our DFT code (4 atoms): 5 s on 16 vCPUs (Intel Xeon).", "HSE06 band edges of a bulk crystal in our DFT code (4 atoms): 23 s on 16 vCPUs (Intel Xeon).", "r²SCAN+rVV10 relaxation of a slab in our DFT code, 5 runs (54 to 110 atoms): 28 to 167 s each on 16 vCPUs (AMD EPYC, Intel Xeon).", "r²SCAN+rVV10 single point of a slab in our DFT code, 2 runs (110 atoms): 255 to 323 s each on 60 vCPUs (Intel Xeon).", "r²SCAN+rVV10 single point of a slab in our DFT code, 3 runs (54 to 56 atoms): 89 to 313 s each on 16 vCPUs (AMD EPYC, Intel Xeon)."]}